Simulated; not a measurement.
{"material": "I23 Bi₁₂SiO₂₀(110) on I4/mcm BaTe₂(112)", "family": "junctions of semiconductors and insulators", "design": {"substrate": "BaTe2", "film": "Bi12SiO20", "fit": 1}, "method": "One abrupt interface between two stoichiometric slabs in vacuum, at 0 K, with the film strained to the substrate. Indices are on the axes of each space group's standard setting. Each crystal was relaxed beforehand in r²SCAN+rVV10 in VASP. The learned potential PET-MAD ranked its faces and endings, and with D3 chose the arrangement, and but for magnetic metals and some other magnets set the film's thinning and inner displacements and each slab's far face, which DFT holds as they are. r²SCAN+rVV10 in our DFT code (PAW, 480 eV, dipole correction) relaxed up to 6 Å on each side of the interface, and the same atoms of each slab alone, for up to three pairs of endings. The values are those of the pair with the highest work of separation less the cost of its two cuts, which is the potential's less what the bare slabs gain in DFT. Band edges are those of the unstrained bulk crystals in HSE06, plus any spin–orbit shift, lined up by the atoms' potentials in each slab's middle, and followed to the interface along any field there. The spin–orbit shifts of Bi₁₂SiO₂₀ are HSE06's own, on that build. They're how far the whole zone's edges move, against the mean potential, when the coupling is turned on. The spin–orbit shifts of BaTe₂ are from r²SCAN in VASP.", "check_against_measurements": {"summary": "The valence offsets were compared with published measurements on 103 pairs, whatever face was measured, and the conduction offsets on 40, many of them derived from measured gaps. They were 0.91 and 0.93 eV off (root mean square). Half of the valence offsets were within 0.38 eV, but 19 missed by over 1 eV, and the worst by 3.9 eV. Sorted afterwards, those with a face that is said to be made neutral by a partly filled plane, or with a warning of a field, did no better than predicting no change, and those with a gap of over 6 eV were about 1.2 eV off. The work and the dipole are unchecked. About a fifth of the library was added after this comparison: most of its magnets, ordered alloys and semimetals, every crystal of over 24 atoms, and those with Pr, Nd or a noble gas.", "properties": {"valence offset": {"bar": "missed, with a mean error in a change of 0.92 eV, against a bar of 0.35 and 1.76 for predicting no change", "least_change_taken_as_resolved": "0.95 eV"}, "conduction offset": {"bar": "missed, with a mean error in a change of 0.70 eV, against a bar of 0.35 and 1.42 for predicting no change", "least_change_taken_as_resolved": "0.95 eV"}}}, "warnings": ["Only those faces of Bi₁₂SiO₂₀ that have small cells were tried, so it may have one of lower energy.", "Nothing tests how far the two crystals would react in time, or whether this interface could be grown. Other faces, endings or oxygen contents can give very different values."], "caution": "Some of these results are doubtful; see the notes after them.", "substrate": {"formula": "BaTe2", "space_group": "I4/mcm", "lattice_lengths_A": [7.206, 7.206, 8.941], "face": "(112)", "cells_in_the_ending": 1, "outer_planes_before_relaxing": "Te, Ba₂Te₂ at 0.9 Å, Te at 1.8 Å", "on_the_relaxed_bare_face": "each element's outermost atom lies at a depth of 0.0 Å for Te and 1.0 Å for Ba", "hse06_gap_eV": 1.06, "r2scan_rvv10_gap_without_spin_orbit_coupling_eV": 0.75, "spin_orbit_coupling_included": true, "bare_ionisation_energy_eV": 4.09, "bare_electron_affinity_eV": 3.04}, "film": {"formula": "Bi12SiO20", "space_group": "I23", "lattice_lengths_A": [10.07, 10.07, 10.07], "face": "(110)", "cells_in_the_ending": 1, "outer_planes_before_relaxing": "Bi, O₄ at 0.9 Å, Bi₂ at 1.3 Å, O₂ at 1.9 Å (the cut goes through a plane of Bi₂, and leaves it partly filled, with Bi)", "on_the_relaxed_bare_face": "each element's outermost atom lies at a depth of 0.0 Å for Bi, 0.2 Å for O and 3.4 Å for Si", "note": "The lattice lengths are the unstrained crystal's, and the bare levels the strained film's.", "hse06_gap_eV": 3.2, "r2scan_rvv10_gap_without_spin_orbit_coupling_eV": 2.82, "spin_orbit_coupling_included": true, "bare_ionisation_energy_eV": 6.15, "bare_electron_affinity_eV": 2.95}, "fit": "2 cells of Bi₁₂SiO₂₀(110) on 2 of BaTe₂(112), with [001] along [1-10], in 138.2 Å² and 282 atoms; the film is strained by +1.2% and −4.8% in the plane and +2.4% along its normal", "values": {"valence_offset_eV": -2.62, "conduction_offset_eV": -0.48, "work_of_separation_J_per_m2": 0.83, "shortest_distance_across_A": 2.52, "interface_dipole_eV": -0.56, "alignment": "staggered (type II), with the lower conduction edge in Bi₁₂SiO₂₀ and the higher valence edge in BaTe₂"}, "standard_errors": {}, "definitions": {"valence_offset_eV": "The film's valence edge less the substrate's.", "conduction_offset_eV": "The film's conduction edge less the substrate's.", "work_of_separation_J_per_m2": "The energy to part the interface into two relaxed slabs, with the film still strained.", "shortest_distance_across_A": "The shortest distance between an atom of the substrate and one of the film.", "interface_dipole_eV": "How far joining raises the film's levels against the substrate's, from where a common vacuum level puts them."}, "search": ["the learned potential PET-MAD, with D3's dispersion, relaxed 32 placings, and has a work of separation of 0.84 J/m² for this one", "BaTe₂ ends, before relaxing and in one cell of its face, in Te, Ba₂Te₂ at 0.9 Å, Te at 1.8 Å", "Bi₁₂SiO₂₀ ends, before relaxing and in one cell of its face, in Bi, O₄ at 0.9 Å, Bi₂ at 1.3 Å, O₂ at 1.9 Å (the cut goes through a plane of Bi₂, and leaves it partly filled, with Bi)", "Bi₁₂SiO₂₀ is chiral, and the search may have laid it in either hand"], "other_endings": [], "bonding": "shortest distance across 2.52 Å (O–Ba, the film's atom first); contacts within 1.17 times their covalent radii and 0.7 Å of both atoms' shortest: O–Ba 5.8 per nm² at 2.52–2.96 Å, Bi–Te 3.6 per nm² at 3.02–3.31 Å", "structure": {"cell_A": [[0.0, 10.191, 0.0], [-13.557, 0.0, 0.0], [0.0, 0.0, 60.48]], "symbols": "Te Ba Ba Te Te Te Te Ba Ba Te Te Te Te Ba Ba Te Te Te Te Ba Ba Te Te Te Te Ba Ba Te Te Te Te Ba Ba Te Te Te Te Ba Ba Te Te Te Te Ba Ba Te Te Te Te Ba Ba Te Te Te Te Ba Ba Te Te Te Te Ba Ba Te Te Te Te Ba Ba Te Te Te Te Ba Ba Te Te Te Te Ba Ba Te Te Te Bi O O O O Bi Bi O O O Bi Bi Bi O Si O O O O O Bi Bi Bi O O O Bi Bi O O O O Bi Bi O O O O Bi Bi O O O Bi Bi Bi O Si O O O O O Bi Bi Bi O O O Bi Bi O O O O Bi Bi O O O O Bi Bi O O O Bi Bi Bi O Si O O O O O Bi Bi Bi O O O Bi Bi O O O O Bi Bi O O O O Bi Bi O O O Bi Bi Bi O Si O O O O O Bi Bi Bi O O O Bi Bi O O O O Bi Bi O O O O Bi Bi O O O Bi Bi Bi O Si O O O O O Bi Bi Bi O O O Bi Bi O O O O Bi Bi O O O O Bi Bi O O O Bi Bi Bi O Si O O O O O Bi Bi Bi O O O Bi Bi O O O O Bi", "substrate_atoms": 84, "positions_from_the_learned_potential_A": [[-1.1, 7.64, 7.86], [-5.69, 10.14, 8.93], [-5.69, 5.15, 8.93], [-2.26, 1.15, 8.79], [-2.26, 3.95, 8.79], [-3.19, 7.65, 9.69], [-5.03, 2.55, 11.24], [-2.66, 5.08, 12.18], [-2.65, 0.02, 12.18], [-6.03, 6.25, 12.2], [-6.03, 9.03, 12.2], [-0.32, 2.55, 13.11], [-2.05, 7.64, 14.63], [-6.49, -0.0, 15.55], [-6.49, 5.1, 15.55], [-3.1, 1.15, 15.55], [-3.1, 3.94, 15.55], [-4.15, 7.64, 16.47], [-5.88, 2.55, 17.99], [-3.54, 5.1, 18.91], [-3.54, -0.0, 18.91], [-0.15, 6.25, 18.91], [-0.15, 9.04, 18.91], [-1.2, 2.55, 19.83], [-2.93, 7.64, 21.35], [-0.59, -0.0, 22.27], [-0.59, 5.1, 22.27], [-3.98, 1.15, 22.27], [-3.98, 3.94, 22.27], [-5.03, 7.64, 23.19], [-6.76, 2.55, 24.71], [-4.31, 5.0, 25.65], [-4.38, 0.04, 25.62], [-0.91, 6.21, 25.66], [-1.02, 8.99, 25.74], [-1.98, 2.46, 26.68], [-3.79, 7.66, 27.88], [-1.26, 0.0, 29.38], [-1.78, 5.17, 29.51], [-4.72, 1.09, 29.02], [-5.19, 3.85, 29.06], [-6.15, 7.15, 29.29], [-7.88, 7.64, 7.86], [-12.47, 10.14, 8.93], [-12.47, 5.15, 8.93], [-9.04, 1.15, 8.79], [-9.04, 3.95, 8.79], [-9.96, 7.65, 9.69], [-11.8, 2.55, 11.24], [-9.43, 5.08, 12.18], [-9.43, 0.02, 12.18], [-12.81, 6.25, 12.2], [-12.81, 9.03, 12.2], [-7.1, 2.55, 13.11], [-8.83, 7.64, 14.63], [-13.27, 10.19, 15.55], [-13.27, 5.1, 15.55], [-9.88, 1.15, 15.55], [-9.88, 3.94, 15.55], [-10.93, 7.64, 16.47], [-12.66, 2.55, 17.99], [-10.32, 5.1, 18.91], [-10.32, 10.19, 18.91], [-6.93, 6.25, 18.91], [-6.93, 9.04, 18.91], [-7.98, 2.55, 19.83], [-9.71, 7.64, 21.35], [-7.37, 10.19, 22.27], [-7.37, 5.1, 22.27], [-10.76, 1.15, 22.27], [-10.76, 3.94, 22.27], [-11.81, 7.64, 23.19], [-13.54, 2.55, 24.71], [-10.99, 5.15, 25.48], [-11.14, 10.17, 25.54], [-7.63, 6.17, 25.61], [-7.74, 8.95, 25.72], [-8.81, 2.39, 26.61], [-10.25, 7.77, 27.91], [-8.34, 0.14, 29.57], [-8.56, 4.81, 29.4], [-11.69, 1.35, 28.64], [-12.1, 4.15, 28.48], [-12.61, 7.5, 29.34], [-8.93, 3.23, 52.62], [-9.71, 1.07, 52.43], [-10.88, 3.5, 52.02], [-12.74, 6.19, 51.86], [-12.72, 0.86, 51.78], [-7.94, 0.2, 51.46], [-7.82, 6.85, 51.33], [-8.61, 4.94, 51.26], [-8.22, 2.26, 50.78], [-10.02, 7.67, 50.44], [-11.15, 1.71, 50.8], [-11.3, 5.43, 50.58], [-6.32, 3.4, 50.17], [-12.62, 3.68, 50.08], [-9.93, 8.66, 49.16], [-5.84, 1.58, 49.1], [-0.56, 1.55, 49.24], [-8.65, 9.71, 49.35], [-11.29, 9.58, 49.03], [-7.35, 3.76, 48.33], [-13.39, 3.42, 48.17], [-8.74, 5.45, 48.0], [-8.94, 1.8, 47.76], [-9.73, 7.82, 47.77], [-11.69, 2.2, 47.49], [-11.54, 4.92, 47.27], [-12.2, 6.89, 46.97], [-12.06, 0.27, 46.76], [-7.39, 0.99, 46.6], [-7.6, 6.19, 46.39], [-9.13, 3.4, 46.31], [-9.94, 0.47, 46.28], [-2.13, 3.75, 45.57], [-11.02, 3.75, 45.49], [-9.99, 5.57, 44.79], [-4.02, 3.41, 44.75], [-12.35, 1.09, 44.67], [-12.54, 6.09, 44.48], [-7.87, 5.36, 44.31], [-7.74, 1.8, 44.1], [-8.43, 10.03, 43.79], [-8.24, 7.31, 43.6], [-10.04, 2.64, 43.23], [-11.0, 6.86, 43.31], [-11.21, 0.36, 43.08], [-13.29, 3.44, 42.88], [-5.79, 3.71, 42.78], [-9.97, 3.58, 41.89], [-12.63, 1.57, 41.87], [-7.3, 1.57, 41.91], [-8.65, 4.55, 41.98], [-11.29, 4.56, 41.8], [-0.59, 3.71, 41.0], [-6.66, 3.45, 40.9], [-8.73, 0.38, 40.7], [-8.94, 6.87, 40.47], [-9.86, 2.64, 40.55], [-11.7, 7.31, 40.18], [-11.5, 10.03, 39.99], [-12.2, 1.8, 39.68], [-12.06, 5.36, 39.47], [-7.39, 6.09, 39.31], [-7.6, 1.09, 39.1], [-2.35, 3.4, 39.02], [-9.94, 5.57, 38.99], [-8.91, 3.75, 38.28], [-4.24, 3.75, 38.2], [-9.99, 0.47, 37.5], [-10.8, 3.41, 37.46], [-12.35, 6.19, 37.38], [-12.54, 0.99, 37.19], [-7.87, 0.27, 37.02], [-7.74, 6.89, 36.8], [-8.43, 4.94, 36.49], [-8.25, 2.21, 36.27], [-10.12, 7.73, 35.99], [-10.98, 1.8, 36.03], [-11.21, 5.43, 35.81], [-6.57, 3.44, 35.5], [-12.62, 3.7, 35.49], [-9.95, 8.57, 34.6], [-12.69, 6.54, 34.61], [-0.59, 1.56, 34.63], [-8.64, 9.55, 34.7], [-11.28, 9.53, 34.41], [-7.3, 3.67, 33.56], [-0.08, 3.39, 33.68], [-8.73, 5.48, 33.31], [-8.85, 1.64, 32.94], [-9.84, 7.56, 33.34], [-11.62, 1.96, 33.18], [-11.19, 5.03, 32.44], [-12.15, 6.89, 32.43], [-11.93, 0.02, 32.37], [-7.21, 0.93, 31.84], [-7.71, 5.97, 31.59], [-9.33, 3.1, 31.31], [-9.9, 0.24, 31.69], [-11.43, 3.23, 31.28], [-2.15, 8.32, 52.62], [-2.94, 6.17, 52.43], [-4.1, 8.6, 52.02], [-5.96, 1.09, 51.86], [-5.95, 5.95, 51.78], [-1.16, 5.3, 51.46], [-1.04, 1.75, 51.33], [-1.83, 10.03, 51.26], [-1.44, 7.36, 50.78], [-3.24, 2.57, 50.44], [-4.37, 6.8, 50.8], [-4.52, 0.33, 50.58], [-13.1, 8.5, 50.17], [-5.84, 8.77, 50.08], [-3.15, 3.57, 49.16], [-12.61, 6.67, 49.1], [-7.34, 6.65, 49.24], [-1.87, 4.62, 49.35], [-4.51, 4.48, 49.03], [-0.57, 8.86, 48.33], [-6.61, 8.52, 48.17], [-1.96, 0.36, 48.0], [-2.16, 6.9, 47.76], [-2.95, 2.72, 47.77], [-4.91, 7.3, 47.49], [-4.76, 10.01, 47.27], [-5.42, 1.8, 46.97], [-5.28, 5.36, 46.76], [-0.61, 6.09, 46.6], [-0.83, 1.09, 46.39], [-2.35, 8.49, 46.31], [-3.16, 5.57, 46.28], [-8.91, 8.84, 45.57], [-4.24, 8.85, 45.49], [-3.22, 0.47, 44.79], [-10.8, 8.51, 44.75], [-5.57, 6.19, 44.67], [-5.76, 0.99, 44.48], [-1.09, 0.27, 44.31], [-0.96, 6.89, 44.1], [-1.65, 4.94, 43.79], [-1.46, 2.21, 43.6], [-3.27, 7.74, 43.23], [-4.22, 1.77, 43.31], [-4.43, 5.45, 43.08], [-6.51, 8.54, 42.88], [-12.57, 8.81, 42.78], [-3.19, 8.68, 41.89], [-5.85, 6.66, 41.87], [-0.53, 6.66, 41.91], [-1.87, 9.64, 41.98], [-4.51, 9.66, 41.8], [-7.37, 8.81, 41.0], [-13.44, 8.55, 40.9], [-1.95, 5.47, 40.7], [-2.16, 1.77, 40.47], [-3.09, 7.74, 40.55], [-4.93, 2.21, 40.18], [-4.72, 4.94, 39.99], [-5.42, 6.89, 39.68], [-5.28, 0.27, 39.47], [-0.61, 0.99, 39.31], [-0.83, 6.19, 39.1], [-9.13, 8.49, 39.02], [-3.16, 0.47, 38.99], [-2.13, 8.84, 38.28], [-11.02, 8.85, 38.2], [-3.22, 5.57, 37.5], [-4.02, 8.51, 37.46], [-5.57, 1.09, 37.38], [-5.76, 6.09, 37.19], [-1.09, 5.36, 37.02], [-0.96, 1.8, 36.8], [-1.63, 10.02, 36.5], [-1.5, 7.29, 36.27], [-3.4, 2.73, 35.93], [-4.21, 6.91, 36.04], [-4.43, 0.4, 35.77], [-13.31, 8.44, 35.6], [-5.81, 8.84, 35.44], [-3.22, 3.53, 34.51], [-5.88, 1.56, 34.55], [-7.29, 6.67, 34.58], [-1.85, 4.44, 34.61], [-4.49, 4.54, 34.25], [-0.46, 8.79, 33.68], [-6.79, 8.56, 33.62], [-1.86, 0.32, 33.25], [-2.07, 6.77, 32.96], [-3.08, 2.48, 33.28], [-4.91, 7.39, 32.82], [-4.62, 10.13, 32.79], [-5.35, 1.88, 32.44], [-5.26, 5.35, 32.13], [-0.47, 5.9, 31.93], [-0.65, 1.0, 31.72], [-2.23, 8.5, 31.57], [-3.21, 5.64, 31.54], [-4.32, 8.77, 31.16]], "relaxed_positions_A": [[-1.1, 7.64, 7.86], [-5.69, 10.14, 8.93], [-5.69, 5.15, 8.93], [-2.26, 1.15, 8.79], [-2.26, 3.95, 8.79], [-3.19, 7.65, 9.69], [-5.03, 2.55, 11.24], [-2.66, 5.08, 12.18], [-2.65, 0.02, 12.18], [-6.03, 6.25, 12.2], [-6.03, 9.03, 12.2], [-0.32, 2.55, 13.11], [-2.05, 7.64, 14.63], [-6.49, 0.0, 15.55], [-6.49, 5.1, 15.55], [-3.1, 1.15, 15.55], [-3.1, 3.94, 15.55], [-4.15, 7.64, 16.47], [-5.88, 2.55, 17.99], [-3.54, 5.1, 18.91], [-3.54, 0.0, 18.91], [-0.15, 6.25, 18.91], [-0.15, 9.04, 18.91], [-1.2, 2.55, 19.83], [-2.93, 7.64, 21.35], [-0.59, 0.0, 22.27], [-0.59, 5.1, 22.27], [-3.98, 1.15, 22.27], [-3.98, 3.94, 22.27], [-5.03, 7.64, 23.19], [-6.76, 2.55, 24.71], [-4.27, 5.01, 25.63], [-4.41, 0.04, 25.62], [-0.88, 6.17, 25.64], [-1.06, 8.98, 25.77], [-1.99, 2.42, 26.68], [-3.74, 7.69, 27.87], [-1.24, -0.02, 29.37], [-1.81, 5.14, 29.5], [-4.68, 1.13, 29.07], [-5.27, 3.9, 29.04], [-6.11, 7.11, 29.23], [-7.88, 7.64, 7.86], [-12.47, 10.14, 8.93], [-12.47, 5.15, 8.93], [-9.04, 1.15, 8.79], [-9.04, 3.95, 8.79], [-9.96, 7.65, 9.69], [-11.8, 2.55, 11.24], [-9.43, 5.08, 12.18], [-9.43, 0.02, 12.18], [-12.81, 6.25, 12.2], [-12.81, 9.03, 12.2], [-7.1, 2.55, 13.11], [-8.83, 7.64, 14.63], [-13.27, 10.19, 15.55], [-13.27, 5.1, 15.55], [-9.88, 1.15, 15.55], [-9.88, 3.94, 15.55], [-10.93, 7.64, 16.47], [-12.66, 2.55, 17.99], [-10.32, 5.1, 18.91], [-10.32, 10.19, 18.91], [-6.93, 6.25, 18.91], [-6.93, 9.04, 18.91], [-7.98, 2.55, 19.83], [-9.71, 7.64, 21.35], [-7.37, 10.19, 22.27], [-7.37, 5.1, 22.27], [-10.76, 1.15, 22.27], [-10.76, 3.94, 22.27], [-11.81, 7.64, 23.19], [-13.54, 2.55, 24.71], [-10.96, 5.17, 25.48], [-11.18, 10.19, 25.54], [-7.6, 6.13, 25.6], [-7.78, 8.93, 25.75], [-8.82, 2.38, 26.61], [-10.22, 7.86, 27.88], [-8.32, 0.2, 29.56], [-8.61, 4.88, 29.38], [-11.68, 1.37, 28.65], [-12.16, 4.18, 28.46], [-12.58, 7.42, 29.33], [-8.93, 3.21, 52.59], [-9.72, 1.05, 52.4], [-10.89, 3.48, 51.99], [-12.75, 6.17, 51.83], [-12.73, 0.84, 51.75], [-7.94, 0.18, 51.43], [-7.83, 6.83, 51.3], [-8.62, 4.92, 51.23], [-8.22, 2.24, 50.75], [-10.03, 7.65, 50.41], [-11.16, 1.69, 50.77], [-11.31, 5.41, 50.55], [-6.33, 3.39, 50.14], [-12.63, 3.66, 50.05], [-9.94, 8.64, 49.13], [-5.84, 1.56, 49.07], [-0.57, 1.53, 49.21], [-8.66, 9.7, 49.33], [-11.29, 9.56, 49.0], [-7.35, 3.74, 48.3], [-13.4, 3.41, 48.14], [-8.74, 5.43, 47.97], [-8.95, 1.79, 47.73], [-9.74, 7.8, 47.74], [-11.7, 2.19, 47.46], [-11.55, 4.9, 47.24], [-12.21, 6.87, 46.94], [-12.06, 0.25, 46.73], [-7.4, 0.97, 46.57], [-7.61, 6.17, 46.37], [-9.14, 3.38, 46.28], [-9.95, 0.45, 46.25], [-2.14, 3.73, 45.54], [-11.02, 3.73, 45.46], [-10.0, 5.55, 44.76], [-4.03, 3.39, 44.73], [-12.35, 1.08, 44.64], [-12.55, 6.07, 44.45], [-7.88, 5.34, 44.28], [-7.75, 1.78, 44.07], [-8.43, 10.01, 43.76], [-8.25, 7.29, 43.57], [-10.05, 2.62, 43.2], [-11.0, 6.84, 43.28], [-11.22, 0.34, 43.06], [-13.29, 3.42, 42.85], [-5.8, 3.69, 42.75], [-9.98, 3.56, 41.86], [-12.64, 1.55, 41.84], [-7.31, 1.55, 41.88], [-8.65, 4.53, 41.95], [-11.3, 4.54, 41.78], [-0.6, 3.69, 40.97], [-6.66, 3.43, 40.87], [-8.73, 0.36, 40.67], [-8.95, 6.85, 40.44], [-9.87, 2.62, 40.52], [-11.71, 7.29, 40.15], [-11.51, 10.01, 39.96], [-12.21, 1.78, 39.65], [-12.06, 5.35, 39.44], [-7.4, 6.07, 39.28], [-7.61, 1.07, 39.07], [-2.36, 3.38, 38.99], [-9.95, 5.55, 38.96], [-8.92, 3.73, 38.25], [-4.25, 3.73, 38.17], [-10.0, 0.45, 37.47], [-10.81, 3.39, 37.43], [-12.35, 6.17, 37.35], [-12.55, 0.97, 37.16], [-7.88, 0.25, 36.99], [-7.75, 6.88, 36.77], [-8.43, 4.93, 36.47], [-8.25, 2.19, 36.27], [-10.14, 7.73, 35.98], [-11.0, 1.78, 35.99], [-11.23, 5.4, 35.78], [-6.57, 3.42, 35.47], [-12.61, 3.66, 35.45], [-9.95, 8.58, 34.59], [-12.73, 6.5, 34.61], [-0.58, 1.52, 34.62], [-8.64, 9.56, 34.7], [-11.29, 9.53, 34.39], [-7.29, 3.66, 33.53], [-0.09, 3.35, 33.65], [-8.75, 5.48, 33.29], [-8.85, 1.66, 32.93], [-9.83, 7.55, 33.34], [-11.64, 1.96, 33.14], [-11.2, 5.03, 32.47], [-12.2, 6.87, 32.43], [-11.9, 0.02, 32.34], [-7.21, 0.94, 31.84], [-7.74, 5.99, 31.59], [-9.33, 3.13, 31.31], [-9.88, 0.25, 31.68], [-11.43, 3.26, 31.24], [-2.15, 8.3, 52.59], [-2.94, 6.15, 52.4], [-4.11, 8.58, 51.99], [-5.97, 1.07, 51.83], [-5.95, 5.94, 51.75], [-1.16, 5.28, 51.43], [-1.05, 1.73, 51.3], [-1.84, 10.01, 51.23], [-1.44, 7.34, 50.75], [-3.25, 2.55, 50.41], [-4.38, 6.78, 50.77], [-4.53, 0.31, 50.55], [-13.11, 8.48, 50.14], [-5.85, 8.75, 50.05], [-3.16, 3.55, 49.13], [-12.62, 6.66, 49.07], [-7.34, 6.63, 49.21], [-1.88, 4.6, 49.33], [-4.51, 4.46, 49.0], [-0.57, 8.84, 48.3], [-6.62, 8.5, 48.14], [-1.96, 0.34, 47.97], [-2.17, 6.88, 47.73], [-2.96, 2.7, 47.74], [-4.92, 7.28, 47.46], [-4.77, 9.99, 47.24], [-5.43, 1.78, 46.94], [-5.28, 5.35, 46.73], [-0.62, 6.07, 46.57], [-0.83, 1.07, 46.37], [-2.36, 8.47, 46.28], [-3.17, 5.55, 46.25], [-8.92, 8.82, 45.54], [-4.25, 8.83, 45.46], [-3.22, 0.45, 44.76], [-10.81, 8.49, 44.73], [-5.57, 6.17, 44.64], [-5.77, 0.97, 44.45], [-1.1, 0.25, 44.28], [-0.97, 6.88, 44.07], [-1.66, 4.92, 43.76], [-1.47, 2.19, 43.57], [-3.27, 7.72, 43.2], [-4.23, 1.75, 43.28], [-4.44, 5.44, 43.06], [-6.51, 8.52, 42.85], [-12.58, 8.79, 42.75], [-3.2, 8.66, 41.86], [-5.86, 6.64, 41.84], [-0.53, 6.65, 41.88], [-1.87, 9.62, 41.95], [-4.52, 9.64, 41.78], [-7.37, 8.79, 40.97], [-13.44, 8.53, 40.87], [-1.95, 5.45, 40.67], [-2.17, 1.75, 40.44], [-3.09, 7.72, 40.52], [-4.93, 2.19, 40.15], [-4.73, 4.92, 39.96], [-5.43, 6.87, 39.65], [-5.28, 0.25, 39.44], [-0.62, 0.97, 39.28], [-0.83, 6.17, 39.07], [-9.14, 8.47, 38.99], [-3.17, 0.45, 38.96], [-2.14, 8.82, 38.25], [-11.02, 8.83, 38.17], [-3.22, 5.55, 37.47], [-4.03, 8.49, 37.43], [-5.57, 1.08, 37.35], [-5.77, 6.07, 37.16], [-1.1, 5.34, 36.99], [-0.97, 1.78, 36.77], [-1.63, 10.01, 36.48], [-1.52, 7.27, 36.27], [-3.42, 2.72, 35.94], [-4.23, 6.89, 36.0], [-4.44, 0.38, 35.74], [-13.33, 8.42, 35.58], [-5.81, 8.82, 35.42], [-3.23, 3.52, 34.52], [-5.89, 1.54, 34.54], [-7.29, 6.66, 34.56], [-1.84, 4.42, 34.63], [-4.5, 4.53, 34.25], [-0.48, 8.75, 33.66], [-6.79, 8.55, 33.59], [-1.86, 0.29, 33.24], [-2.1, 6.75, 32.96], [-3.07, 2.46, 33.3], [-4.92, 7.39, 32.81], [-4.65, 10.11, 32.78], [-5.34, 1.88, 32.42], [-5.3, 5.37, 32.09], [-0.5, 5.87, 31.94], [-0.66, 1.0, 31.72], [-2.25, 8.48, 31.58], [-3.23, 5.65, 31.52], [-4.32, 8.76, 31.13]], "largest_force_eV_per_A": 0.07}, "notes_on_the_results": {"warnings": ["Bi₁₂SiO₂₀'s bare levels, and so the dipole, are those of its partly filled plane, and may be far from a real surface's. So may the line-up, where the crystals hardly bond.", "The comparison with measurements had no search of the whole zone, and took every spin–orbit shift from r²SCAN, so it doesn't test how the edges of Bi₁₂SiO₂₀ are found here."]}, "run_times": ["structure search with the learned potential PET-MAD and D3 (282 atoms): 959 s on 16 vCPUs (Intel Xeon).", "r²SCAN+rVV10 potentials and edges of a bulk crystal in our DFT code, 2 runs (6 to 33 atoms): 11 to 13 s each on 16 vCPUs (AMD EPYC, Intel Xeon).", "HSE06 band edges of a bulk crystal in our DFT code (6 atoms): 25 s on 16 vCPUs (AMD EPYC).", "HSE06 band edges of a bulk crystal in our DFT code (33 atoms): 18 s on 60 vCPUs (AMD EPYC).", "r²SCAN+rVV10 relaxation of a slab in our DFT code, 3 runs (84 to 282 atoms): 94 to 3,845 s each on 16 vCPUs (AMD EPYC, Intel Xeon).", "r²SCAN+rVV10 single point of a slab in our DFT code, 3 runs (84 to 282 atoms): 101 to 750 s each on 16 vCPUs (AMD EPYC, Intel Xeon).", "HSE06 band edges of BaTe₂, at listed points and over the zone, in our DFT code (6 atoms): 19 s on 16 vCPUs (AMD EPYC).", "HSE06 band edges of Bi₁₂SiO₂₀, at listed points and over the zone, in our DFT code (33 atoms): 38 s on 16 vCPUs (AMD EPYC).", "HSE06 band edges of Bi₁₂SiO₂₀ over the zone, without and with spin–orbit coupling, each started from r²SCAN, in our DFT code (33 atoms): 369 s on 16 vCPUs (Intel Xeon)."]}